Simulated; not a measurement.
{"property": "segregation of a dopant, solute or vacancy to a planar fault", "host": "Ge", "host_structure": "diamond-cubic", "fault": "extrinsic stacking fault on (1 1 1)", "guest": "interstitial Ag, at a charge of +1", "series": ["Interstitials at the extrinsic stacking fault on (1 1 1) in diamond-cubic Ge"], "definition": "A segregation energy is that of the cell with the guest at a site, less that with it at the reference, 10.3 Å from the fault's middle. A negative one means that the fault binds the guest. The cell has a uniform background of opposite charge, and no free carriers. The record is for this charge alone, which needn't be the stable one.", "method": "r²SCAN in VASP 6.6.1, with plane waves and PAW, in a fixed periodic cell of 168 sites, in which the faults lie 23 Å apart and the guest 13.9 Å from its images. The learned potential PET-MAD, which knows no charge, relaxed 16 starts, in the empty spheres and bonds near the fault and far from it. r²SCAN relaxed every atom from 15 starts, among them the potential's lowest forms, shaken and without symmetry. It took the PAW files Ge and Ag, and our own optimiser moved the atoms. Any Bader charges are critic2's, on VASP's grid, and any moments are within the PAW spheres. The plane waves had a cutoff of 350 eV, with Gaussian smearing of 0.01 eV, and energies are taken to zero width. The k-mesh was 2×2×1, shifted off Γ. Each final structure was run with and without spin, unless it had closed shells and a gap of over 0.4 eV, and the lower state kept. HSE06 and PBEsol repeated the main sites as single points on r²SCAN's structures, at 350 and 350 eV. The structures were scaled by 1.004 for PBEsol, which brings the pure host to that functional's own volume. HSE06 began from r²SCAN's spin, at the one k-point (¼, ¼, ¼) and with a coarser grid for the orbitals, and its energies add r²SCAN's change from those to its own mesh and grid. There is no spin–orbit coupling, and no vibration or temperature. Neighbours are listed out to 3.00 Å, or to 1.22 times the nearest one's distance if that is more. The clean fault's and the perfect crystal's values are from smaller cells, with their own meshes and cutoffs. VASP's warning BRMIX is harmless where it comes from starting a charged cell with neutral atoms' densities.", "known_errors": "No segregation energy has been checked against a measurement. Wider or longer cells moved ten guests' energies by 0.003 eV (3%) on average, and at most by 0.019. A search with about three times the starts, and harder shakes, changed one of 32 cases drawn at random by over 0.01 eV: an interstitial H, by 0.08. None of those guests had a lone pair. Any checks and tests that are quoted were made in another program, our DFT code, on like cells. On 33 cases in semiconductors, the two programs' segregation energies differed on average by 0.005 eV (2%) in r²SCAN and 0.004 (2%) in HSE06, and at most by 0.04 of 1.5 eV.", "segregation_energy_on_the_lowest_site_found_in_or_beside_the_fault_eV": {"r2SCAN": -0.24, "HSE06": -0.23, "PBEsol": -0.171}, "agreement": "The methods agree on the sign. They span 0.069, or 32% of their mean size.", "sites": [{"height_ang": -0.4, "segregation_energy_eV": {"r2SCAN": -0.046, "HSE06": -0.045, "PBEsol": -0.048}, "r2SCAN": {"neighbours_ang": "1 Ge at 2.596, 3 Ge at 2.603, 3 Ge at 2.887, 3 Ge at 2.907", "bader_charge_e": 0.1, "gap_on_a_mesh_that_misses_the_band_edges_eV": 0.82}}, {"height_ang": -3.3, "segregation_energy_eV": {"r2SCAN": -0.24, "HSE06": -0.23, "PBEsol": -0.171}, "r2SCAN": {"neighbours_ang": "4 Ge at 2.712, 2 Ge at 2.718, 3 Ge at 3.142, 3 Ge at 3.148", "bader_charge_e": 0.2, "gap_on_a_mesh_that_misses_the_band_edges_eV": 0.67}}, {"height_ang": -10.27, "role": "the reference", "stands_at_eV": 0.0, "r2SCAN": {"neighbours_ang": "4 Ge at 2.601, 3 Ge at 2.893, 3 Ge at 2.902", "bader_charge_e": 0.1, "gap_on_a_mesh_that_misses_the_band_edges_eV": 0.81}}], "clean_fault_r2SCAN": {"energy_mJ_per_m2": 71.8, "expansion_along_the_normal_ang": 0.043, "volume_for_each_site_ang3": 22.95}, "perfect_crystal_r2SCAN": {"space_group": "Fd-3m (227)", "unstrained_cell_to_which_the_indices_refer": {"a_ang": 5.68, "b_ang": 5.68, "c_ang": 5.68, "alpha": 90.0, "beta": 90.0, "gamma": 90.0}, "bulk_modulus_at_fixed_shape_and_sites_GPa": 73, "unstrained_gap_on_its_own_denser_mesh_eV": 0.37}, "structures_r2SCAN": {"about": "The atoms are those nearest the guest, in Å from it, with z along the fault's normal.", "cell_ang": [[12.049, -6.957, 0.0], [0.0, 13.913, 0.0], [0.0, 0.0, 22.998]], "at_a_height_of_-3.3_ang": ["Ag 0.000 0.000 0.000", "Ge 2.068 1.196 -1.280", "Ge -0.003 -2.392 -1.279", "Ge -2.072 1.195 -1.280", "Ge 2.067 1.194 1.291", "Ge -2.072 1.194 1.290", "Ge -0.002 -2.392 1.291", "Ge 2.026 -1.173 -2.092", "Ge -0.004 2.343 -2.092", "Ge -2.033 -1.172 -2.092", "Ge 2.025 -1.173 2.103", "Ge -0.004 2.341 2.103", "Ge -2.032 -1.173 2.102"], "at_the_reference": ["Ag 0.000 0.000 0.000", "Ge -0.001 -0.002 2.599", "Ge 2.122 1.224 -0.875", "Ge -2.123 1.224 -0.875", "Ge 0.000 -2.451 -0.875", "Ge 2.047 1.180 1.667", "Ge -2.049 1.180 1.667", "Ge -0.001 -2.367 1.667", "Ge -0.001 2.361 -1.684", "Ge 2.045 -1.183 -1.684", "Ge -2.047 -1.182 -1.685"]}, "run_times": ["r²SCAN relaxation of the perfect crystal, in VASP (2 atoms): 169 s on 16 vCPUs (AMD EPYC).", "r²SCAN relaxation of a fault, with single points of it and of the perfect crystal, in VASP (14 atoms): 325 s on 32 vCPUs (AMD EPYC).", "a search of a guest's sites and forms on the learned potential PET-MAD (168 atoms): 120 s on 16 vCPUs (AMD EPYC).", "r²SCAN runs of the wide cell without a guest, in VASP, 2 runs (168 atoms): 313 to 1,621 s each on 32 vCPUs (AMD EPYC).", "r²SCAN relaxation and single point of a guest at one site, in VASP, 15 runs (169 atoms): 984 to 4,213 s each on 32 vCPUs (AMD EPYC, Intel Xeon).", "HSE06 single points on r²SCAN's structures, in VASP, 3 runs (169 atoms): 1,678 to 2,612 s each on 32 vCPUs (Intel Xeon).", "PBEsol search for the perfect crystal's volume, in VASP (2 atoms): 15 s on 16 vCPUs (AMD EPYC).", "PBEsol single points on r²SCAN's structures, in VASP, 3 runs (169 atoms): 182 to 589 s each on 32 vCPUs (AMD EPYC)."]}